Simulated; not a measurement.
{"series": "Wet etching by HF with H₃PO₄, with 3 further water molecules: Si–OH, with OH or OSiH₃ on the centre", "what_changes": "the number of OSiH₃ groups on the centre", "about": "These values are gathered from the members' own records, and the series may have further members that aren't given here. A pair of members is compared in the methods that have both. The methods disagree on it if two put it in opposite orders, each by more than any stated margin, and it's otherwise too close to tell if one is within that margin. Signs are counted likewise. A percentage is null where the mean size is within the margin. Agreement between methods doesn't show that they're right.", "quantities": [{"quantity": "the free-energy barrier at 25 °C, in kJ/mol, as the largest rise from the separate reactants, their complex or an intermediate", "methods_and_checks": ["Each cluster is a free molecule, whose name gives the bond that breaks after a dash, or as atoms 1 and 2 of its SMILES, and one step's rate isn't a film's etch rate. The functionals' values are def2-TZVPD single points by PySCF 2.15.1, in SMD water unless another continuum is named, on B3LYP-D4's structures, which a learned potential proposed, and with B3LYP-D4's vibrations. Any CCSD(T) is Psi4 1.11's DLPNO, with MP2's correction to the basis limit and ωB97M-V's solvation. The separate reactants are the cluster alone, and the etchant with its waters, each at 1 mol/L but for water, which is pure. Every method's barrier is along the path whose top is the lowest found by ωB97M-V, though it may start from a minimum beside that path, and every method's highest free energy is on that same path, which needn't be the lowest by the other methods. These calculations missed their check against measurements. ωB97M-V's barriers are 13 kJ/mol (17%) off on average for molecules in water, and order 49 of 53 clearly different pairs rightly, but its differences are about as far off as the measured ones are large. Against films' etch rates it's 27 kJ/mol (30%) off for Si, Ge and their compounds, and 44 (54%) too low for metals' oxides. It orders only 24 of 35 clear pairs of films rightly, and wrongly makes nitride faster than silica in dilute HF, and Ge slower than Si in H₂O₂.", "The etchant's parts start together, and the cost of bringing them together from a dilute bath is left out."], "members": [{"member": "Si(OH)₃–OH", "note": "Associative. Its zero leaves out the coming together of HF and H₃PO₄ from a dilute bath, whose free energy is +3 kJ/mol by ωB97M-V at 1 mol/L, from three waters round each.", "ωB97M-V": 57.2, "PBE0-D3(BJ)": 58.3, "r²SCAN-D4": 48.5, "LC-ωPBE-D3(BJ)": 59.7, "ωB97M-V in C-PCM": 64.8}, {"member": "Si(OSiH₃)(OH)₂–OH", "note": "Associative. Its zero leaves out the coming together of HF and H₃PO₄ from a dilute bath, whose free energy is +3 kJ/mol by ωB97M-V at 1 mol/L, from three waters round each.", "ωB97M-V": 56.5, "PBE0-D3(BJ)": 54.5, "r²SCAN-D4": 46.0}, {"member": "Si(OSiH₃)₂(OH)–OH", "note": "Associative. Its zero leaves out the coming together of HF and H₃PO₄ from a dilute bath, whose free energy is +3 kJ/mol by ωB97M-V at 1 mol/L, from three waters round each.", "ωB97M-V": 59.5, "PBE0-D3(BJ)": 60.0, "r²SCAN-D4": 49.5, "LC-ωPBE-D3(BJ)": 63.2, "ωB97M-V in C-PCM": 66.9}, {"member": "Si(OSiH₃)₃–OH", "note": "Associative. Its zero leaves out the coming together of HF and H₃PO₄ from a dilute bath, whose free energy is +3 kJ/mol by ωB97M-V at 1 mol/L, from three waters round each.", "ωB97M-V": 54.5, "PBE0-D3(BJ)": 58.7, "r²SCAN-D4": 47.3, "LC-ωPBE-D3(BJ)": 55.6, "ωB97M-V in C-PCM": 64.4}]}, {"quantity": "the path's highest free energy above the separate reactants at 25 °C, in kJ/mol", "methods_and_checks": ["Each cluster is a free molecule, whose name gives the bond that breaks after a dash, or as atoms 1 and 2 of its SMILES, and one step's rate isn't a film's etch rate. The functionals' values are def2-TZVPD single points by PySCF 2.15.1, in SMD water unless another continuum is named, on B3LYP-D4's structures, which a learned potential proposed, and with B3LYP-D4's vibrations. Any CCSD(T) is Psi4 1.11's DLPNO, with MP2's correction to the basis limit and ωB97M-V's solvation. The separate reactants are the cluster alone, and the etchant with its waters, each at 1 mol/L but for water, which is pure. Every method's barrier is along the path whose top is the lowest found by ωB97M-V, though it may start from a minimum beside that path, and every method's highest free energy is on that same path, which needn't be the lowest by the other methods. These calculations missed their check against measurements. ωB97M-V's barriers are 13 kJ/mol (17%) off on average for molecules in water, and order 49 of 53 clearly different pairs rightly, but its differences are about as far off as the measured ones are large. Against films' etch rates it's 27 kJ/mol (30%) off for Si, Ge and their compounds, and 44 (54%) too low for metals' oxides. It orders only 24 of 35 clear pairs of films rightly, and wrongly makes nitride faster than silica in dilute HF, and Ge slower than Si in H₂O₂.", "The etchant's parts start together, and the cost of bringing them together from a dilute bath is left out."], "members": [{"member": "Si(OH)₃–OH", "ωB97M-V": 57.2, "PBE0-D3(BJ)": 58.3, "r²SCAN-D4": 48.5, "LC-ωPBE-D3(BJ)": 59.7, "ωB97M-V in C-PCM": 64.8}, {"member": "Si(OSiH₃)(OH)₂–OH", "ωB97M-V": 56.5, "PBE0-D3(BJ)": 54.5, "r²SCAN-D4": 46.0}, {"member": "Si(OSiH₃)₂(OH)–OH", "ωB97M-V": 59.5, "PBE0-D3(BJ)": 60.0, "r²SCAN-D4": 49.5, "LC-ωPBE-D3(BJ)": 63.2, "ωB97M-V in C-PCM": 66.9}, {"member": "Si(OSiH₃)₃–OH", "ωB97M-V": 54.5, "PBE0-D3(BJ)": 58.7, "r²SCAN-D4": 47.3, "LC-ωPBE-D3(BJ)": 55.6, "ωB97M-V in C-PCM": 64.4}]}]}